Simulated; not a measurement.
{"material": "Fm-3m Co(111) on P4/nmm BaZrN₂(001)", "family": "metals on semiconductors and insulators", "design": {"substrate": "BaZrN2", "film": "Co Fm-3m", "fit": 1}, "method": "One abrupt interface between two stoichiometric slabs in vacuum, at 0 K, with the film strained to the substrate. Indices are on the axes of each space group's standard setting. Each crystal was relaxed beforehand in r²SCAN+rVV10 in VASP. The learned potential PET-MAD ranked its faces and endings, and with D3 chose the arrangement, and but for magnetic metals and some other magnets set the film's thinning and inner displacements and each slab's far face, which DFT holds as they are. r²SCAN+rVV10 in our DFT code (PAW, 480 eV, dipole correction) relaxed up to 6 Å on each side of the interface, and the same atoms of each slab alone, for up to three pairs of endings. The values are those of the pair with the highest work of separation less the cost of its two cuts, which is the potential's less what the bare slabs gain in DFT. Band edges are those of the unstrained bulk crystals in HSE06, plus any spin–orbit shift from r²SCAN in VASP, lined up by the atoms' potentials in each slab's middle, and followed to the interface along any field there.", "check_against_measurements": {"summary": "The barriers were compared with published measurements on 249 pairs, whatever face was measured and with a pair's two barriers related by its measured gap, and were 0.45 eV off for electrons and 0.53 for holes (root mean square), with the largest misses on wide gaps. Their differences between two substrates under one metal beat predicting none, though for electrons only narrowly without the gaps of over 5 eV, but those between two metals on one substrate didn't: they were 0.44 eV off against 0.38, though 70% of those measured at 0.2 eV or more had the right sign. The works were compared with those of 62 pairs, mostly from liquid drops on ceramics or glass and then raised by 28% (the median by which the solid metals' calculated surface energies exceed their liquids' measured surface tensions), and were 0.76 J/m² too high on average, most of all on nitrides, SiC and diamond, and their differences were worse than predicting none (1.04 against 0.54 J/m²). The dipole is unchecked. Where two metals' barriers were calculated to differ by 0.65 eV or more, the measured difference was typically a third of that, so a ranking of metals is the calculation's, and may not hold in real contacts. The 25 electron barriers that were calculated at 0.6 eV or less, with 1.5 eV or more for holes, were 0.5 eV too low on average. About a fifth of the library was added after this comparison: most of its magnets, ordered alloys and semimetals, every crystal of over 24 atoms, and those with Pr, Nd or a noble gas. Eleven electron barriers with those metals, seven of them Cr's, were then 0.77 eV off, or 0.43 without Cr on BN, which was 2.2 eV too low. Three more were stopped unfinished.", "properties": {"electron barrier": {"bar": "missed, with an error in a change of substrate of 0.63 eV, against a bar of 0.40 and 1.31 for predicting no change", "least_change_taken_as_resolved": "0.65 eV"}, "hole barrier": {"bar": "missed, with an error in a change of substrate of 0.80 eV, against a bar of 0.40 and 1.71 for predicting no change", "least_change_taken_as_resolved": "0.8 eV"}}, "failed": {"a barrier's change between two metals on one substrate": "an error of 0.44 eV, against a bar of 0.40 and 0.38 for predicting no change", "work of separation": "an error in a change of 1.04 J/m², against a bar of 0.45 and 0.54 for predicting no change"}}, "known_limit": "Against measurements of liquid metals on crystals with a gap, this method's works of separation did worse than predicting no change. They are those of ideal, clean faces, and can be many times the measured ones, above all on diamond, SiC and nitrides.", "warnings": ["Nothing tests how far the two crystals would react in time, or whether this interface could be grown. Other faces, endings or oxygen contents can give very different values."], "caution": "Some of these results are doubtful; see the notes after them.", "substrate": {"formula": "BaZrN2", "space_group": "P4/nmm", "lattice_lengths_A": [4.163, 4.163, 8.362], "face": "(001)", "cells_in_the_ending": 1, "outer_planes_before_relaxing": "BaN, Zr at 2.2 Å, N₂ at 2.9 Å", "on_the_relaxed_bare_face": "each element's outermost atom lies at a depth of 0.0 Å for Ba, 0.3 Å for N and 2.2 Å for Zr", "hse06_gap_eV": 1.98, "r2scan_rvv10_gap_without_spin_orbit_coupling_eV": 1.43, "spin_orbit_coupling_included": true, "bare_ionisation_energy_eV": 2.72, "bare_electron_affinity_eV": 0.74}, "film": {"formula": "Co", "space_group": "Fm-3m", "lattice_lengths_A": [3.502, 3.502, 3.502], "face": "(111)", "cells_in_the_ending": 1, "outer_planes_before_relaxing": "Co, Co at 2.0 Å", "note": "The lattice lengths are the unstrained crystal's, and the bare levels the strained film's.", "bare_work_function_eV": 5.23}, "fit": "10 cells of Co(111) on 3 of BaZrN₂(001), with [1-21] along [100], in 52.0 Å² and 132 atoms; the film is strained by +0.9% and −2.9% in the plane and +1.2% along its normal", "values": {"electron_barrier_eV": 1.66, "hole_barrier_eV": 0.32, "work_of_separation_J_per_m2": 0.93, "shortest_distance_across_A": 3.19, "interface_dipole_eV": 2.83}, "standard_errors": {"electron_barrier_eV": 0.2, "hole_barrier_eV": 0.2, "interface_dipole_eV": 0.2}, "definitions": {"electron_barrier_eV": "The substrate's conduction edge less the Fermi level.", "hole_barrier_eV": "The Fermi level less the substrate's valence edge.", "work_of_separation_J_per_m2": "The energy to part the interface into two relaxed slabs, with the film still strained.", "shortest_distance_across_A": "The shortest distance between an atom of the substrate and one of the film.", "interface_dipole_eV": "How far joining raises the film's levels against the substrate's, from where a common vacuum level puts them.", "standard_errors": "Rough allowances for tied endings, a field in a slab, charge in r²SCAN's bands or a semimetal's gap on the k-mesh. They aren't statistical, and leave out the method's own error."}, "search": ["the learned potential PET-MAD, with D3's dispersion, relaxed 32 placings, and has a work of separation of 1.25 J/m² for this one", "BaZrN₂ ends, before relaxing and in one cell of its face, in BaN, Zr at 2.2 Å, N₂ at 2.9 Å", "the potential has no spin, and was given Ni in place of Co", "in the search, ferromagnetic Co kept its bulk's structure throughout"], "other_endings": [], "bonding": "shortest distance across 3.19 Å (Co–Ba, the film's atom first); contacts within 1.17 times their covalent radii and 0.7 Å of both atoms' shortest: Co–Ba 23.1 per nm² at 3.19–3.85 Å", "structure": {"cell_A": [[4.163, 0.0, 0.0], [0.0, 12.488, 0.0], [0.0, 0.0, 50.4]], "symbols": "Ba N Zr N N Zr N Ba Ba N Zr N N Zr N Ba Ba N Zr N N Zr N Ba Ba N Zr N N Zr N Ba Ba N Zr N N Zr N Ba Ba N Zr N N Zr N Ba Ba N Zr N N Zr N Ba Ba N Zr N N Zr N Ba Ba N Zr N N Zr N Ba Co Co Co Co Co Co Co Co Co Co Co Co Co Co Co Co Co Co Co Co Co Co Co Co Co Co Co Co Co Co Co Co Co Co Co Co Co Co Co Co Co Co Co Co Co Co Co Co Co Co Co Co Co Co Co Co Co Co Co Co", "substrate_atoms": 72, "positions_from_the_learned_potential_A": [[0.01, 2.08, 7.13], [2.08, 12.48, 7.47], [2.08, 12.49, 9.45], [0.0, 12.48, 10.18], [2.08, 2.08, 10.19], [4.16, 2.08, 10.91], [0.0, 2.08, 12.9], [2.08, 0.0, 13.08], [0.0, 2.08, 15.62], [2.08, 0.0, 15.81], [2.08, 0.0, 17.8], [0.0, 0.0, 18.53], [2.08, 2.08, 18.53], [0.0, 2.08, 19.27], [0.0, 2.08, 21.26], [2.08, 0.0, 21.44], [0.0, 2.08, 23.99], [2.08, 0.0, 24.17], [2.08, 0.0, 26.17], [0.0, 0.0, 26.85], [2.08, 2.08, 26.85], [4.16, 2.09, 27.62], [0.01, 2.1, 29.55], [2.05, 12.46, 30.09], [0.01, 6.24, 7.13], [2.08, 4.16, 7.47], [2.08, 4.16, 9.45], [0.0, 4.16, 10.18], [2.08, 6.24, 10.19], [4.16, 6.24, 10.91], [0.0, 6.24, 12.9], [2.08, 4.16, 13.08], [0.0, 6.24, 15.62], [2.08, 4.16, 15.81], [2.08, 4.16, 17.8], [0.0, 4.16, 18.53], [2.08, 6.24, 18.53], [0.0, 6.24, 19.27], [0.0, 6.24, 21.26], [2.08, 4.16, 21.44], [0.0, 6.24, 23.99], [2.08, 4.16, 24.17], [2.08, 4.16, 26.17], [0.0, 4.17, 26.84], [2.08, 6.25, 26.84], [4.16, 6.25, 27.61], [0.0, 6.26, 29.54], [2.05, 4.16, 30.1], [0.01, 10.4, 7.13], [2.08, 8.32, 7.47], [2.08, 8.32, 9.45], [0.0, 8.32, 10.18], [2.08, 10.4, 10.19], [4.16, 10.41, 10.91], [0.0, 10.41, 12.9], [2.08, 8.33, 13.08], [0.0, 10.41, 15.62], [2.08, 8.33, 15.81], [2.08, 8.33, 17.8], [0.0, 8.33, 18.53], [2.08, 10.41, 18.53], [0.0, 10.41, 19.27], [0.0, 10.41, 21.26], [2.08, 8.33, 21.44], [0.0, 10.41, 23.99], [2.08, 8.33, 24.17], [2.08, 8.33, 26.17], [0.0, 8.33, 26.84], [2.08, 10.41, 26.85], [4.16, 10.41, 27.62], [4.16, 10.42, 29.55], [2.09, 8.3, 30.09], [0.64, 2.03, 43.27], [1.34, 0.78, 41.23], [4.11, 0.78, 39.18], [0.64, 2.03, 37.14], [1.34, 0.78, 35.09], [4.11, 0.78, 33.05], [0.64, 4.52, 43.27], [1.34, 3.28, 41.23], [4.11, 3.28, 39.18], [0.64, 4.52, 37.14], [1.34, 3.28, 35.09], [4.11, 3.28, 33.05], [2.72, 3.28, 43.27], [3.42, 2.03, 41.23], [2.03, 2.03, 39.18], [2.72, 3.28, 37.14], [3.42, 2.03, 35.09], [2.03, 2.03, 33.05], [0.64, 7.02, 43.27], [1.34, 5.77, 41.23], [4.11, 5.77, 39.18], [0.64, 7.02, 37.14], [1.34, 5.77, 35.09], [4.11, 5.77, 33.05], [2.72, 5.77, 43.27], [3.42, 4.52, 41.23], [2.03, 4.52, 39.18], [2.72, 5.77, 37.14], [3.42, 4.52, 35.09], [2.03, 4.52, 33.05], [0.64, 9.52, 43.27], [1.34, 8.27, 41.23], [4.11, 8.27, 39.18], [0.64, 9.52, 37.14], [1.34, 8.27, 35.09], [4.11, 8.27, 33.05], [2.72, 8.27, 43.27], [3.42, 7.02, 41.23], [2.03, 7.02, 39.18], [2.72, 8.27, 37.14], [3.42, 7.02, 35.09], [2.03, 7.02, 33.05], [0.64, 12.02, 43.27], [1.34, 10.77, 41.23], [4.11, 10.77, 39.18], [0.64, 12.02, 37.14], [1.34, 10.77, 35.09], [4.11, 10.77, 33.05], [2.72, 10.77, 43.27], [3.42, 9.52, 41.23], [2.03, 9.52, 39.18], [2.72, 10.77, 37.14], [3.42, 9.52, 35.09], [2.03, 9.52, 33.05], [2.72, 0.78, 43.27], [3.42, 12.02, 41.23], [2.03, 12.02, 39.18], [2.72, 0.78, 37.14], [3.42, 12.02, 35.09], [2.03, 12.02, 33.05]], "relaxed_positions_A": [[0.01, 2.08, 7.13], [2.08, 12.48, 7.47], [2.08, 12.49, 9.45], [0.0, 12.48, 10.18], [2.08, 2.08, 10.19], [4.16, 2.08, 10.91], [0.0, 2.08, 12.9], [2.08, 0.0, 13.08], [0.0, 2.08, 15.62], [2.08, 0.0, 15.81], [2.08, 0.0, 17.8], [0.0, 0.0, 18.53], [2.08, 2.08, 18.53], [0.0, 2.08, 19.27], [0.0, 2.08, 21.26], [2.08, 0.0, 21.44], [0.0, 2.08, 23.99], [2.08, 0.0, 24.17], [2.08, 0.0, 26.17], [-0.0, 0.0, 26.87], [2.08, 2.08, 26.87], [4.16, 2.08, 27.63], [0.0, 2.09, 29.59], [2.06, 12.47, 30.01], [0.01, 6.24, 7.13], [2.08, 4.16, 7.47], [2.08, 4.16, 9.45], [0.0, 4.16, 10.18], [2.08, 6.24, 10.19], [4.16, 6.24, 10.91], [0.0, 6.24, 12.9], [2.08, 4.16, 13.08], [0.0, 6.24, 15.62], [2.08, 4.16, 15.81], [2.08, 4.16, 17.8], [0.0, 4.16, 18.53], [2.08, 6.24, 18.53], [0.0, 6.24, 19.27], [0.0, 6.24, 21.26], [2.08, 4.16, 21.44], [0.0, 6.24, 23.99], [2.08, 4.16, 24.17], [2.08, 4.16, 26.17], [-0.0, 4.16, 26.86], [2.08, 6.25, 26.87], [4.16, 6.24, 27.63], [-0.0, 6.25, 29.59], [2.06, 4.16, 30.01], [0.01, 10.4, 7.13], [2.08, 8.32, 7.47], [2.08, 8.32, 9.45], [0.0, 8.32, 10.18], [2.08, 10.4, 10.19], [4.16, 10.41, 10.91], [0.0, 10.41, 12.9], [2.08, 8.33, 13.08], [0.0, 10.41, 15.62], [2.08, 8.33, 15.81], [2.08, 8.33, 17.8], [0.0, 8.33, 18.53], [2.08, 10.41, 18.53], [0.0, 10.41, 19.27], [0.0, 10.41, 21.26], [2.08, 8.33, 21.44], [0.0, 10.41, 23.99], [2.08, 8.33, 24.17], [2.08, 8.33, 26.17], [-0.0, 8.33, 26.87], [2.08, 10.41, 26.87], [4.16, 10.41, 27.63], [4.16, 10.42, 29.59], [2.09, 8.31, 30.0], [0.73, 2.03, 43.24], [1.42, 0.78, 41.2], [4.2, 0.78, 39.15], [0.67, 2.03, 37.13], [1.33, 0.79, 35.1], [4.08, 0.78, 33.09], [0.73, 4.53, 43.24], [1.42, 3.28, 41.2], [4.2, 3.28, 39.15], [0.67, 4.53, 37.13], [1.33, 3.27, 35.1], [4.08, 3.27, 33.08], [2.81, 3.28, 43.24], [3.5, 2.03, 41.2], [2.12, 2.03, 39.15], [2.76, 3.28, 37.12], [3.41, 2.03, 35.07], [2.0, 2.03, 33.13], [0.73, 7.02, 43.24], [1.42, 5.78, 41.2], [4.2, 5.78, 39.15], [0.67, 7.02, 37.13], [1.32, 5.78, 35.09], [4.08, 5.78, 33.0], [2.81, 5.78, 43.24], [3.5, 4.53, 41.2], [2.12, 4.53, 39.15], [2.76, 5.77, 37.12], [3.42, 4.53, 35.07], [1.99, 4.53, 33.17], [0.73, 9.52, 43.24], [1.42, 8.27, 41.2], [4.2, 8.27, 39.15], [0.67, 9.52, 37.13], [1.33, 8.27, 35.11], [4.08, 8.27, 33.12], [2.81, 8.27, 43.24], [3.5, 7.02, 41.2], [2.12, 7.02, 39.15], [2.76, 8.27, 37.12], [3.41, 7.01, 35.07], [2.0, 7.02, 33.15], [0.73, 12.02, 43.24], [1.42, 10.77, 41.2], [4.2, 10.77, 39.15], [0.67, 12.02, 37.13], [1.32, 10.77, 35.09], [4.08, 10.76, 32.99], [2.81, 10.77, 43.24], [3.5, 9.52, 41.2], [2.12, 9.52, 39.15], [2.76, 10.77, 37.12], [3.42, 9.53, 35.07], [2.0, 9.52, 33.15], [2.81, 0.78, 43.24], [3.5, 12.02, 41.2], [2.12, 12.02, 39.15], [2.76, 0.78, 37.12], [3.42, 12.01, 35.07], [1.99, 12.02, 33.17]], "largest_force_eV_per_A": 0.046}, "notes_on_the_results": {"warnings": ["The Fermi level has reached r²SCAN's own valence band, whose carriers hold it back, so the barriers are less sure. The edges are read just behind the relaxed atoms."]}, "run_times": ["structure search with the learned potential PET-MAD and D3 (132 atoms): 155 s on 16 vCPUs (AMD EPYC).", "r²SCAN+rVV10 potentials and edges of a bulk crystal in our DFT code (8 atoms): 4 s on 16 vCPUs (AMD EPYC).", "HSE06 band edges of a bulk crystal in our DFT code (8 atoms): 23 s on 16 vCPUs (AMD EPYC).", "r²SCAN+rVV10 relaxation of a slab in our DFT code, 3 runs (60 to 132 atoms): 119 to 2,813 s each on 16 vCPUs (Intel Xeon).", "r²SCAN+rVV10 single point of a slab in our DFT code (132 atoms): 1,113 s on 60 vCPUs (AMD EPYC).", "r²SCAN+rVV10 single point of a slab in our DFT code, 2 runs (60 to 72 atoms): 107 to 271 s each on 16 vCPUs (Intel Xeon)."]}